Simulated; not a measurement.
{"material": "Pnnm NiSb₂(101) on Fm-3m RbF(100)", "family": "metals on semiconductors and insulators", "design": {"substrate": "RbF", "film": "NiSb2", "fit": 1}, "method": "One abrupt interface between two stoichiometric slabs in vacuum, at 0 K, with the film strained to the substrate. Indices are on the axes of each space group's standard setting. Each crystal was relaxed beforehand in r²SCAN+rVV10 in VASP. The learned potential PET-MAD ranked its faces and endings, and with D3 chose the arrangement, and but for magnetic metals and some other magnets set the film's thinning and inner displacements and each slab's far face, which DFT holds as they are. r²SCAN+rVV10 in our DFT code (PAW, 480 eV, dipole correction) relaxed up to 6 Å on each side of the interface, and the same atoms of each slab alone, for up to three pairs of endings. The values are those of the pair with the highest work of separation less the cost of its two cuts, which is the potential's less what the bare slabs gain in DFT. Band edges are those of the unstrained bulk crystals in HSE06, plus any spin–orbit shift from r²SCAN in VASP, lined up by the atoms' potentials in each slab's middle, and followed to the interface along any field there.", "check_against_measurements": {"summary": "The barriers were compared with published measurements on 249 pairs, whatever face was measured and with a pair's two barriers related by its measured gap, and were 0.45 eV off for electrons and 0.53 for holes (root mean square), with the largest misses on wide gaps. Their differences between two substrates under one metal beat predicting none, though for electrons only narrowly without the gaps of over 5 eV, but those between two metals on one substrate didn't: they were 0.44 eV off against 0.38, though 70% of those measured at 0.2 eV or more had the right sign. The works were compared with those of 62 pairs, mostly from liquid drops on ceramics or glass and then raised by 28% (the median by which the solid metals' calculated surface energies exceed their liquids' measured surface tensions), and were 0.76 J/m² too high on average, most of all on nitrides, SiC and diamond, and their differences were worse than predicting none (1.04 against 0.54 J/m²). The dipole is unchecked. Where two metals' barriers were calculated to differ by 0.65 eV or more, the measured difference was typically a third of that, so a ranking of metals is the calculation's, and may not hold in real contacts. The 25 electron barriers that were calculated at 0.6 eV or less, with 1.5 eV or more for holes, were 0.5 eV too low on average. About a fifth of the library was added after this comparison: most of its magnets, ordered alloys and semimetals, every crystal of over 24 atoms, and those with Pr, Nd or a noble gas. Eleven electron barriers with those metals, seven of them Cr's, were then 0.77 eV off, or 0.43 without Cr on BN, which was 2.2 eV too low. Three more were stopped unfinished.", "properties": {"electron barrier": {"bar": "missed, with an error in a change of substrate of 0.63 eV, against a bar of 0.40 and 1.31 for predicting no change", "least_change_taken_as_resolved": "0.65 eV"}, "hole barrier": {"bar": "missed, with an error in a change of substrate of 0.80 eV, against a bar of 0.40 and 1.71 for predicting no change", "least_change_taken_as_resolved": "0.8 eV"}}, "failed": {"a barrier's change between two metals on one substrate": "an error of 0.44 eV, against a bar of 0.40 and 0.38 for predicting no change", "work of separation": "an error in a change of 1.04 J/m², against a bar of 0.45 and 0.54 for predicting no change"}}, "known_limit": "Against measurements of liquid metals on crystals with a gap, this method's works of separation did worse than predicting no change. They are those of ideal, clean faces, and can be many times the measured ones, above all on diamond, SiC and nitrides. Our DFT code often warns that a k-mesh, which is shifted off Γ, lacks the crystal's symmetry. For 107 bulk crystals with that warning, the HSE06 gaps were within 0.1 eV of VASP's. Its effect on the slabs is untested.", "warnings": ["Nothing tests how far the two crystals would react in time, or whether this interface could be grown. Other faces, endings or oxygen contents can give very different values."], "substrate": {"formula": "RbF", "space_group": "Fm-3m", "lattice_lengths_A": [5.588, 5.588, 5.588], "face": "(100)", "cells_in_the_ending": 1, "outer_planes_before_relaxing": "RbF, RbF at 2.8 Å", "on_the_relaxed_bare_face": "each element's outermost atom lies at a depth of 0.0 Å for Rb and 0.1 Å for F", "hse06_gap_eV": 7.74, "r2scan_rvv10_gap_without_spin_orbit_coupling_eV": 6.35, "spin_orbit_coupling_included": true, "bare_ionisation_energy_eV": 7.3, "bare_electron_affinity_eV": -0.44}, "film": {"formula": "NiSb2", "space_group": "Pnnm", "lattice_lengths_A": [5.172, 6.294, 3.848], "face": "(101)", "cells_in_the_ending": 1, "outer_planes_before_relaxing": "Sb₂, Ni₂ at 0.7 Å, Sb₂ at 1.4 Å", "on_the_relaxed_bare_face": "each element's outermost atom lies at a depth of 0.0 Å for Sb and 0.8 Å for Ni", "note": "The lattice lengths are the unstrained crystal's, and the bare levels the strained film's.", "bare_work_function_eV": 4.73}, "fit": "2 cells of NiSb₂(101) on 5 of RbF(100), with [11-1] along [01-3], in 78.1 Å² and 118 atoms; the film is strained by −0.7% and −3.1% in the plane and +1.6% along its normal", "values": {"electron_barrier_eV": 4.75, "hole_barrier_eV": 2.99, "work_of_separation_J_per_m2": 0.21, "shortest_distance_across_A": 3.69, "interface_dipole_eV": 0.42}, "standard_errors": {}, "definitions": {"electron_barrier_eV": "The substrate's conduction edge less the Fermi level.", "hole_barrier_eV": "The Fermi level less the substrate's valence edge.", "work_of_separation_J_per_m2": "The energy to part the interface into two relaxed slabs, with the film still strained.", "shortest_distance_across_A": "The shortest distance between an atom of the substrate and one of the film.", "interface_dipole_eV": "How far joining raises the film's levels against the substrate's, from where a common vacuum level puts them."}, "search": ["the learned potential PET-MAD, with D3's dispersion, relaxed 32 placings, and has a work of separation of 0.27 J/m² for this one", "RbF ends, before relaxing and in one cell of its face, in RbF, RbF at 2.8 Å", "NiSb₂ ends, before relaxing and in one cell of its face, in Sb₂, Ni₂ at 0.7 Å, Sb₂ at 1.4 Å"], "other_endings": [], "bonding": "shortest distance across 3.69 Å (Sb–F, the film's atom first); contacts within 1.17 times their covalent radii and 0.7 Å of both atoms' shortest: Sb–Rb 10.2 per nm² at 3.80–4.08 Å", "structure": {"cell_A": [[3.951, 7.903, 0.0], [-7.903, 3.951, 0.0], [0.0, 0.0, 44.8]], "symbols": "Rb F Rb F Rb F Rb F Rb F Rb F Rb F Rb F Rb F Rb F Rb F Rb F Rb F Rb F Rb F Rb F Rb F Rb F Rb F Rb F Rb F Rb F Rb F Rb F Rb F Rb F Rb F Rb F Rb F Rb F Rb F Rb F Rb F Rb F Rb F Sb Sb Ni Ni Sb Sb Sb Sb Ni Ni Sb Sb Sb Sb Ni Ni Sb Sb Sb Sb Ni Ni Sb Sb Sb Sb Ni Ni Sb Sb Sb Sb Ni Ni Sb Sb Sb Sb Ni Ni Sb Sb Sb Sb Ni Ni Sb Sb", "substrate_atoms": 70, "positions_from_the_learned_potential_A": [[0.0, 7.9, 6.98], [-1.98, 5.93, 7.03], [-1.97, 5.94, 9.78], [-3.95, 7.91, 9.75], [-3.95, 3.95, 12.58], [-1.98, 5.93, 12.58], [-1.98, 5.93, 15.37], [-0.0, 3.95, 15.37], [-3.95, 3.95, 18.16], [-1.98, 5.93, 18.16], [-2.01, 5.91, 20.97], [-3.98, 3.93, 20.97], [-3.98, 3.93, 23.8], [-2.0, 5.9, 23.7], [-3.95, 3.95, 6.98], [-1.98, 9.88, 7.03], [-1.97, 9.89, 9.78], [0.0, 0.0, 9.75], [-3.95, 7.9, 12.58], [-1.98, 9.88, 12.58], [-1.98, 9.88, 15.37], [-0.0, 7.9, 15.37], [-3.95, 7.9, 18.16], [-1.98, 9.88, 18.16], [-2.0, 9.85, 20.99], [-3.97, 7.88, 20.96], [-3.98, 7.86, 23.79], [-2.0, 9.84, 23.72], [-3.95, 7.9, 6.98], [-5.93, 5.93, 7.03], [-5.92, 5.94, 9.78], [0.0, 3.96, 9.75], [0.0, 0.0, 12.58], [-5.93, 5.93, 12.58], [-5.93, 5.93, 15.37], [-3.95, 3.95, 15.37], [0.0, 0.0, 18.16], [-5.93, 5.93, 18.16], [-5.95, 5.9, 20.97], [3.93, 7.88, 20.97], [3.92, 7.9, 23.79], [-5.96, 5.9, 23.7], [0.0, 0.0, 6.98], [1.98, 5.93, 7.03], [1.99, 5.94, 9.78], [0.0, 7.91, 9.75], [0.0, 3.95, 12.58], [1.98, 5.93, 12.58], [1.98, 5.93, 15.37], [-3.95, 7.9, 15.37], [0.0, 3.95, 18.16], [1.98, 5.93, 18.16], [1.97, 5.91, 20.98], [-0.02, 3.93, 20.93], [-0.03, 3.93, 23.71], [1.97, 5.9, 23.71], [0.0, 3.95, 6.98], [-1.98, 1.98, 7.03], [-1.97, 1.98, 9.78], [-3.95, 3.96, 9.75], [0.0, 7.9, 12.58], [-1.98, 1.98, 12.58], [-1.98, 1.98, 15.37], [3.95, 7.9, 15.37], [0.0, 7.9, 18.16], [-1.98, 1.98, 18.16], [-2.01, 1.95, 20.97], [-0.02, 7.88, 20.97], [-0.01, 7.86, 23.78], [-2.01, 1.95, 23.69], [-3.94, 5.26, 37.82], [0.61, 1.47, 37.82], [-1.71, 1.65, 36.94], [-5.7, 3.73, 36.94], [-3.65, 10.05, 36.5], [-0.23, 9.68, 36.51], [-5.86, 4.57, 34.66], [-1.34, 0.89, 34.66], [-5.74, 6.97, 34.01], [-3.75, 10.89, 34.01], [-3.64, 3.43, 33.28], [-2.23, 9.06, 33.27], [-3.95, 11.77, 31.6], [-5.37, 6.15, 31.6], [0.12, 2.3, 30.87], [-3.84, 4.31, 30.88], [-1.73, 10.63, 30.22], [-2.3, 2.46, 30.22], [-3.96, 5.17, 28.38], [0.55, 1.56, 28.37], [-1.92, 1.69, 27.95], [-5.83, 3.58, 27.93], [-3.64, 9.95, 27.08], [-0.29, 9.76, 27.1], [1.98, 7.24, 37.82], [-1.37, 7.4, 37.82], [-3.69, 7.58, 36.94], [0.23, 5.7, 36.94], [-1.67, 4.12, 36.5], [1.74, 3.75, 36.51], [0.07, 6.54, 34.66], [-3.32, 6.81, 34.66], [0.19, 8.95, 34.01], [-1.78, 4.97, 34.01], [2.28, 5.4, 33.28], [-0.25, 3.13, 33.27], [-1.98, 5.84, 31.6], [0.55, 8.13, 31.6], [-1.86, 8.23, 30.87], [2.08, 6.28, 30.88], [0.25, 4.7, 30.22], [-4.28, 8.39, 30.22], [1.98, 7.13, 28.37], [-1.43, 7.48, 28.37], [-3.88, 7.63, 27.93], [0.09, 5.55, 27.94], [-1.68, 4.03, 27.12], [1.69, 3.84, 27.1]], "relaxed_positions_A": [[0.0, 7.9, 6.98], [-1.98, 5.93, 7.03], [-1.97, 5.94, 9.78], [-3.95, 7.91, 9.75], [-3.95, 3.95, 12.58], [-1.98, 5.93, 12.58], [-1.98, 5.93, 15.37], [0.0, 3.95, 15.37], [-3.95, 3.95, 18.16], [-1.98, 5.93, 18.16], [-1.99, 5.91, 20.96], [-3.97, 3.93, 20.99], [-3.98, 3.94, 23.78], [-1.98, 5.89, 23.71], [-3.95, 3.95, 6.98], [-1.98, 9.88, 7.03], [-1.97, 9.89, 9.78], [0.0, 0.0, 9.75], [-3.95, 7.9, 12.58], [-1.98, 9.88, 12.58], [-1.98, 9.88, 15.37], [0.0, 7.9, 15.37], [-3.95, 7.9, 18.16], [-1.98, 9.88, 18.16], [-1.99, 9.86, 20.99], [-3.96, 7.89, 20.98], [-3.95, 7.85, 23.77], [-1.98, 9.84, 23.77], [-3.95, 7.9, 6.98], [-5.93, 5.93, 7.03], [-5.92, 5.94, 9.78], [0.0, 3.96, 9.75], [0.0, 0.0, 12.58], [-5.93, 5.93, 12.58], [-5.93, 5.93, 15.37], [-3.95, 3.95, 15.37], [0.0, 0.0, 18.16], [-5.93, 5.93, 18.16], [-5.93, 5.91, 20.96], [3.94, 7.89, 20.99], [3.93, 7.91, 23.78], [-5.95, 5.91, 23.71], [0.0, 0.0, 6.98], [1.98, 5.93, 7.03], [1.99, 5.94, 9.78], [0.0, 7.91, 9.75], [0.0, 3.95, 12.58], [1.98, 5.93, 12.58], [1.98, 5.93, 15.37], [-3.95, 7.9, 15.37], [0.0, 3.95, 18.16], [1.98, 5.93, 18.16], [1.98, 5.91, 20.97], [-0.01, 3.94, 20.94], [-0.01, 3.93, 23.67], [1.99, 5.89, 23.75], [0.0, 3.95, 6.98], [-1.98, 1.98, 7.03], [-1.97, 1.98, 9.78], [-3.95, 3.96, 9.75], [0.0, 7.9, 12.58], [-1.98, 1.98, 12.58], [-1.98, 1.98, 15.37], [3.95, 7.9, 15.37], [0.0, 7.9, 18.16], [-1.98, 1.98, 18.16], [-2.0, 1.96, 20.96], [-0.01, 7.88, 20.99], [0.0, 7.84, 23.79], [-2.0, 1.96, 23.71], [-4.03, 5.24, 37.77], [0.52, 1.45, 37.77], [-1.8, 1.63, 36.89], [-5.79, 3.7, 36.9], [-3.74, 10.02, 36.45], [-0.32, 9.66, 36.46], [-5.95, 4.55, 34.61], [-1.43, 0.86, 34.61], [-5.83, 6.95, 33.96], [-3.84, 10.87, 33.96], [-3.73, 3.41, 33.23], [-2.32, 9.03, 33.22], [-4.01, 11.74, 31.55], [-5.44, 6.15, 31.55], [0.06, 2.28, 30.83], [-3.91, 4.3, 30.83], [-1.79, 10.61, 30.16], [-2.36, 2.47, 30.15], [-3.91, 5.2, 28.34], [0.59, 1.58, 28.33], [-1.85, 1.71, 27.91], [-5.78, 3.61, 27.91], [-3.58, 10.0, 27.1], [-0.22, 9.77, 27.11], [1.89, 7.21, 37.77], [-1.46, 7.38, 37.77], [-3.78, 7.56, 36.89], [0.14, 5.68, 36.9], [-1.76, 4.1, 36.45], [1.65, 3.73, 36.46], [-0.02, 6.52, 34.61], [-3.41, 6.79, 34.61], [0.1, 8.92, 33.96], [-1.87, 4.94, 33.96], [2.19, 5.38, 33.23], [-0.34, 3.11, 33.22], [-2.03, 5.81, 31.55], [0.49, 8.13, 31.55], [-1.92, 8.21, 30.83], [2.02, 6.28, 30.83], [0.19, 4.68, 30.15], [-4.34, 8.4, 30.16], [2.02, 7.16, 28.34], [-1.39, 7.5, 28.33], [-3.83, 7.65, 27.91], [0.15, 5.59, 27.9], [-1.62, 4.08, 27.11], [1.76, 3.85, 27.1]], "largest_force_eV_per_A": 0.037}, "run_times": ["structure search with the learned potential PET-MAD and D3 (118 atoms): 172 s on 16 vCPUs (AMD EPYC).", "r²SCAN+rVV10 potentials and edges of a bulk crystal in our DFT code (2 atoms): 7 s on 16 vCPUs (AMD EPYC).", "HSE06 band edges of a bulk crystal in our DFT code (2 atoms): 4 s on 16 vCPUs (AMD EPYC).", "r²SCAN+rVV10 relaxation of a slab in our DFT code, 3 runs (48 to 118 atoms): 28 to 217 s each on 16 vCPUs (AMD EPYC, Intel Xeon).", "r²SCAN+rVV10 single point of a slab in our DFT code, 3 runs (48 to 118 atoms): 36 to 388 s each on 16 vCPUs (AMD EPYC, Intel Xeon)."]}